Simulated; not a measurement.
{"property": "cleavage with guests", "host": "GaAs", "host_structure": "zinc-blende", "plane": "(1 1 0)", "guest": "H between sites", "coverage": "2.2 per nm², which is 1 in 2 of the plane's own cells", "series": ["The cleavage of zinc-blende GaAs on (1 1 0), with guests between sites, 1 in 2 cells", "The cleavage of zinc-blende GaAs on (1 1 0), with H between sites"], "definition": "The guests lie in an ordered sheet at the cut. The work of separation is the energy to part the crystal at a cut, per unit area, and so is the sum of the two new faces' energies. The rigid one moves the two sides apart with no atom relaxed, and the traction is its slope with the opening. The relaxed work's change for each guest is the guest's energy on the new face less that in the crystal, which is the segregation energy in Rice and Wang's theory of embrittlement. A negative one weakens the crystal. The number of guests is fixed, as in a fast fracture, and every cell is neutral. The relaxed work takes them from their lowest form in the crystal to their lowest on a face, and the rigid one parts the crystal as it has relaxed around them. The rigid values are those of one cut. The cut one layer further along, or one that leaves the guests on the other half, can be weaker. Other defects of the same atoms in the crystal, such as a guest on a host atom's site, with that atom pushed out, weren't searched, and may be lower. The z axis is the plane's normal, so a slab's upper face is (1 1 0).", "method": "r²SCAN in VASP 6.6.1 (a patched build), on 28 sites that are 14.0 Å thick, in a cell of 6.94 × 6.94 Å at 109°, with about 12.5 Å of vacuum once they're apart. The learned potential PET-MAD ranked the plane's cuts, of which r²SCAN's lowest was taken, and searched the clean faces for a reconstruction in this cell. It then relaxed the guest from a grid over the faces and from just under them, and from the crystal's empty spheres and bonds near the cut, in 311 relaxations. r²SCAN relaxed the lowest forms, and every value and structure here is DFT's. In the crystal the plane's lattice and the cell's lean were held, and its height relaxed on the coarser mesh, so the traction at no opening isn't quite zero. Moments were tried with the guest in the crystal and on a face. Proposed forms in which a layer peels off were left out, since in a metastable crystal they begin another phase. So were clean faces on which the search's heat or hard shakes had put an atom on another element's site, or sunk one metal below another, which takes diffusion. The slab's middle, with 4 of its atoms, was held as in the crystal. The rest was relaxed on 9 k-points, and the energy is on 25 k-points, with Gaussian smearing of 0.1 eV and, where its faces differ, a dipole correction. A relaxation had that only if the slab has a gap and its two vacuum levels differ by over 1 eV. The closed cell has the same points in the plane, and its cut was opened by lengthening its third vector, with fewer points along that as it opens. All values are from plane waves to 600 eV and the PAW datasets Ga_h, As_d and H_GW. Stresses were corrected for the basis's Pulay stress. Moments, parallel on each face, were tried on the atoms that lose bonds, in the rigid cut and in any low slab with a gap under 0.6 eV. A magnetic state is given if it's over 4 meV lower, so where moments are just setting in, a traction can be too high by a few per cent of the peak. PBEsol and r²SCAN+rVV10 repeated the key energies, and the traction at r²SCAN's peak, as single points on its structures, strained to their own lattices, but for r²SCAN+rVV10, which is on r²SCAN's. HSE06 repeated the relaxed work on the unstrained structures and 8 k-points, with r²SCAN's change to the finer mesh added. The other functionals had the starting moments of r²SCAN's magnetic states, and tried no others. Bader's charges are from critic2. Neighbours are listed out to 3.00 Å, or to 1.22 times the nearest one's distance if that is more, and gaps are those on the k-mesh. There is no spin–orbit coupling, zero-point motion or temperature.", "known_errors": "Values of this sort haven't been checked against measurements. In a few tests, a finer k-mesh, a thicker slab or single points in a second code, our DFT code, moved a guest's change in the relaxed work by about 0.01 eV, or under 1% of its cell's work. A harder search of 9 random cases moved none by over 0.01 eV. Those forms are included, but a face, or a guest on a site, may have a lower one too. The changes in the rigid work and the traction depend far more on the guest's form, and on how it lies to the cut: with N in AlN, two equally low forms give the first as 0.0 and −1.0 eV. ", "doubts": ["Some of these results are doubtful; see the notes after them."], "change_in_the_relaxed_work_eV_per_guest": {"r2SCAN": -1.17, "PBEsol": -0.92, "r2SCAN+rVV10": -1.2, "HSE06": null}, "agreement_on_that_change": "The methods agree on the sign. They span 0.28 eV, or 26% of their mean size.", "change_in_the_relaxed_work_percent": {"r2SCAN": -28.9, "PBEsol": -23.6, "r2SCAN+rVV10": -24.9, "HSE06": null}, "change_in_the_rigid_work_eV_per_guest": {"r2SCAN": -2.13, "PBEsol": -1.92, "r2SCAN+rVV10": -2.17}, "change_in_the_peak_traction_percent": {"r2SCAN": -21.2, "PBEsol": -21.7, "r2SCAN+rVV10": -20.7}, "agreement_on_the_traction's_change": "The methods agree on the sign. They span 1 percentage points, or 5% of their mean size.", "relaxed_work_of_separation_J_per_m2": {"with_guests": {"r2SCAN": 1.015, "PBEsol": 1.054, "r2SCAN+rVV10": 1.278, "HSE06": null}, "clean": {"r2SCAN": 1.426, "PBEsol": 1.38, "r2SCAN+rVV10": 1.703, "HSE06": 1.335}}, "peak_traction_GPa": {"with_guests": {"r2SCAN": 13.1, "PBEsol": 12.5, "r2SCAN+rVV10": 13.7}, "clean": {"r2SCAN": 16.6, "PBEsol": 15.9, "r2SCAN+rVV10": 17.3}}, "cut": {"bonds_broken_in_the_cell": "4 Ga–As of 2.46 Å", "outermost_atoms": "2 Ga + 2 As on both faces", "gap_between_its_atomic_planes_ang": 2.0}, "perfect_crystal_r2SCAN": {"space_group": "F-43m (216)", "conventional_cell_to_which_the_indices_refer": {"a_ang": 5.67}, "gap_eV": 0.91, "atoms": [{"element": "Ga", "neighbours_ang": "4 As at 2.455", "bader_charge_e": 0.75}, {"element": "As", "neighbours_ang": "4 Ga at 2.455", "bader_charge_e": -0.75}]}, "guest_in_the_crystal_r2SCAN": {"distance_from_the_cut's_middle_ang": 0.08, "neighbours_ang": "1 As at 1.667, 1 Ga at 1.729", "bader_charge_e": -0.24, "moment_muB": 0.01, "expansion_along_the_normal_ang": 0.25, "gap_eV": 0.0, "starts_on_the_coarser_mesh": [{"start": "one of the search's", "energy_eV": 0.02, "distance_from_the_cut's_middle_ang": 0.1, "neighbours_ang": "1 As at 1.643, 1 Ga at 1.747"}, {"start": "one of the search's", "energy_eV": 0.1, "distance_from_the_cut's_middle_ang": 1.04, "neighbours_ang": "1 As at 1.617, 1 Ga at 1.711"}, {"start": "one of the search's", "energy_eV": 0.1, "distance_from_the_cut's_middle_ang": 1.04, "neighbours_ang": "1 As at 1.616, 1 Ga at 1.713"}, {"start": "a trial of moments on every atom", "ended": "as the one given"}, {"start": "the largest empty sphere, with a moment", "energy_eV": 0.45, "distance_from_the_cut's_middle_ang": 1.01, "neighbours_ang": "4 As at 2.450, 1 Ga at 2.836, 5 Ga at 2.849", "moment_muB": 0.29}, {"start": "a shake of the best", "energy_eV": 0.0}], "structure": {"cell_ang": [[4.009, -5.67, 0.0], [4.009, 5.67, 0.0], [-2.005, -2.835, 14.283]], "atoms_ang": ["Ga 2.005 2.833 1.064", "As -0.053 -1.331 1.081", "Ga 3.987 5.731 3.123", "As 2.004 1.442 3.092", "Ga 6.013 8.518 5.122", "As 3.996 4.285 5.133", "Ga 8.007 11.347 7.165", "As 6.016 7.081 7.134", "Ga 10.037 14.145 9.167", "As 8.015 9.919 9.192", "Ga 12.023 16.984 11.224", "As 10.050 12.698 11.187", "Ga 14.113 19.750 13.222", "As 12.027 15.611 13.283", "Ga 6.005 3.053 1.356", "As 4.052 -1.343 1.071", "Ga 8.032 5.720 3.096", "As 6.004 1.489 3.211", "Ga 10.015 8.546 5.218", "As 8.020 4.269 5.087", "Ga 12.025 11.328 7.096", "As 10.006 7.087 7.194", "Ga 14.013 14.146 9.211", "As 12.023 9.864 9.073", "Ga 16.034 16.933 11.050", "As 13.996 12.695 11.210", "Ga 17.958 19.752 13.231", "As 16.034 15.287 12.853", "H 12.022 10.586 14.209"]}}, "guest_on_a_face_r2SCAN": {"face": "upper", "height_over_the_host's_outermost_atom_ang": 0.69, "neighbours_ang": "1 As at 1.512", "bader_charge_e": -0.21, "moment_muB": 0.0, "slab_gap_eV": 0.34, "ionisation_energy_of_the_highest_filled_level_which_may_be_a_surface_state_eV": {"upper_face": 4.35, "lower_face": 4.59}, "moment_muB_per_cell": 1.0, "starts_on_the_coarser_mesh": [{"start": "one of the search's", "energy_eV": 0.28, "face": "upper", "height_over_the_host's_outermost_atom_ang": 0.72, "neighbours_ang": "1 As at 1.510"}, {"start": "one of the search's", "energy_eV": 0.12, "face": "upper", "height_over_the_host's_outermost_atom_ang": 1.11, "neighbours_ang": "1 Ga at 1.554"}, {"start": "one of the search's", "energy_eV": 0.68, "face": "upper", "height_over_the_host's_outermost_atom_ang": -1.44, "neighbours_ang": "1 As at 1.544, 1 Ga at 2.248, 1 As at 2.534, 1 Ga at 2.681, 1 Ga at 2.696"}, {"start": "one of the search's", "energy_eV": 0.69, "face": "upper", "height_over_the_host's_outermost_atom_ang": 0.1, "neighbours_ang": "1 As at 1.646, 1 Ga at 1.792"}, {"start": "a trial of moments", "energy_eV": 0.21, "face": "upper", "height_over_the_host's_outermost_atom_ang": 0.73, "neighbours_ang": "1 As at 1.510", "moment_muB": 0.0}, {"start": "a trial of moments", "energy_eV": 0.12, "face": "upper", "height_over_the_host's_outermost_atom_ang": 1.12, "neighbours_ang": "1 Ga at 1.554", "moment_muB": 0.0}, {"start": "a trial of moments", "energy_eV": 0.55, "face": "upper", "height_over_the_host's_outermost_atom_ang": -1.4, "neighbours_ang": "1 As at 1.540, 1 Ga at 2.249, 1 As at 2.539, 1 Ga at 2.685, 1 Ga at 2.696", "moment_muB": 0.0}, {"start": "a trial of moments", "energy_eV": 0.61, "face": "upper", "height_over_the_host's_outermost_atom_ang": -0.06, "neighbours_ang": "1 As at 1.583, 1 Ga at 1.863, 1 Ga at 2.937", "moment_muB": 0.0}, {"start": "a shake of the best", "energy_eV": 0.12, "face": "upper", "height_over_the_host's_outermost_atom_ang": 1.08, "neighbours_ang": "1 Ga at 1.555"}, {"start": "the parted crystal", "ended": "as the one given"}, {"start": "a shake of the best", "energy_eV": 0.0}], "structure": {"cell_ang": [[4.009, -5.67, 0.0], [4.009, 5.67, 0.0], [0.0, 0.0, 25.6]], "atoms_ang": ["Ga 1.997 3.230 6.759", "As -0.005 -1.253 6.097", "Ga 4.002 5.641 8.252", "As 1.999 1.392 8.329", "Ga 6.011 8.508 10.336", "As 4.000 4.270 10.326", "Ga 8.007 11.347 12.351", "As 6.016 7.081 12.320", "Ga 10.029 14.169 14.334", "As 8.006 9.951 14.388", "Ga 12.057 16.970 16.473", "As 10.009 12.795 16.367", "Ga 14.228 19.814 18.451", "As 12.027 15.826 18.672", "Ga 6.010 3.231 6.770", "As 4.003 -1.261 6.071", "Ga 8.013 5.643 8.218", "As 6.006 1.398 8.355", "Ga 10.010 8.505 10.374", "As 8.012 4.255 10.278", "Ga 12.025 11.328 12.282", "As 10.006 7.087 12.380", "Ga 14.017 14.201 14.352", "As 12.029 9.921 14.303", "Ga 15.996 17.042 16.278", "As 14.030 12.730 16.355", "Ga 17.883 20.209 17.945", "As 16.091 15.486 18.213", "H 11.892 10.777 19.364"]}}, "clean_slab_r2SCAN": {"slab_gap_eV": 1.18, "ionisation_energy_of_the_highest_filled_level_which_may_be_a_surface_state_eV": 5.15, "largest_move_from_the_crystal's_sites_ang": 0.6}, "rigid_opening_with_guests_r2SCAN": {"columns": ["opening_ang", "energy_J_per_m2", "traction_GPa", "gap_eV", "largest_moment_muB"], "rows": ["0 | 0.0 | 0.12 | 0.0 | 0.19", "0.25 | 0.151 | 10.1 | 0.0 | 0.15", "0.45 | 0.386 | 12.8 | 0.0 | 0.11", "0.55 | 0.517 | 13.1 | 0.0 | 0.1", "0.65 | 0.647 | 12.9 | 0.0 | 0.08", "0.9 | 0.948 | 11.2 | 0.0 | –", "1.4 | 1.364 | 5.92 | 0.0 | 0.06", "2.2 | 1.631 | 1.88 | 0.0 | 0.1", "apart | 1.744 | – | 0.0 | 0.1"]}, "rigid_opening_clean_r2SCAN": {"columns": ["opening_ang", "energy_J_per_m2", "traction_GPa", "gap_eV"], "rows": ["0 | 0.0 | -0.01 | 0.91", "0.25 | 0.168 | 11.7 | 0.74", "0.45 | 0.449 | 15.7 | 0.64", "0.65 | 0.776 | 16.6 | 0.55", "0.9 | 1.178 | 15.3 | 0.42", "1.4 | 1.809 | 9.86 | 0.28", "2.2 | 2.286 | 3.17 | 0.28", "apart | 2.494 | – | 0.28"]}, "notes_on_the_results": {"doubts": ["From either of two starts, a single point for PBEsol's value kept under half the moments of the state that it repeats, so it may be another magnetic state's.", "HSE06 gave no result with the guests. One of its runs didn't converge, or ran out of time, from either of two starts."]}, "run_times": ["r²SCAN relaxation of the crystal, in VASP (2 atoms): 220 s on 16 vCPUs (AMD EPYC).", "a search of cuts and their faces on the learned potential PET-MAD (14 atoms): 139 s on 16 vCPUs (AMD EPYC).", "r²SCAN relaxation of a slab, in VASP, 14 runs (14 to 29 atoms): 751 to 16,961 s each on 16 vCPUs (AMD EPYC, Intel Xeon).", "r²SCAN relaxation of a slab, from a shake, in VASP, 4 runs (14 to 29 atoms): 2,024 to 7,828 s each on 16 vCPUs (AMD EPYC).", "a search of faces in a wider cell on the learned potential PET-MAD (28 atoms): 230 s on 16 vCPUs (AMD EPYC).", "a search of a guest's sites on the learned potential PET-MAD (28 atoms): 265 s on 16 vCPUs (AMD EPYC).", "r²SCAN single point of the closed cell, in VASP, 6 runs (28 to 29 atoms): 439 to 4,877 s each on 16 vCPUs (AMD EPYC).", "r²SCAN single point of a slab, in VASP, 9 runs (28 to 29 atoms): 806 to 12,274 s each on 16 vCPUs (AMD EPYC).", "r²SCAN single point of a partly opened cut, in VASP, 20 runs (28 to 29 atoms): 1,658 to 19,128 s each on 16 vCPUs (AMD EPYC, Intel Xeon).", "PBEsol relaxation of the crystal, in VASP (2 atoms): 32 s on 16 vCPUs (AMD EPYC).", "PBEsol single point of the closed cell, in VASP, 3 runs (28 to 29 atoms): 424 to 1,278 s each on 16 vCPUs (AMD EPYC, Intel Xeon).", "PBEsol single point of a slab, in VASP, 6 runs (28 to 29 atoms): 562 to 2,220 s each on 16 vCPUs (AMD EPYC).", "PBEsol single point of a partly opened cut, in VASP, 3 runs (28 to 29 atoms): 684 to 1,971 s each on 16 vCPUs (AMD EPYC).", "r²SCAN+rVV10 single point of the closed cell, in VASP, 2 runs (28 to 29 atoms): 1,781 to 8,750 s each on 16 vCPUs (AMD EPYC, Intel Xeon).", "r²SCAN+rVV10 single point of a slab, in VASP, 5 runs (28 to 29 atoms): 1,336 to 7,735 s each on 16 vCPUs (AMD EPYC, Intel Xeon).", "r²SCAN+rVV10 single point of a partly opened cut, in VASP, 2 runs (28 to 29 atoms): 1,798 to 6,330 s each on 16 vCPUs (AMD EPYC, Intel Xeon).", "HSE06 single point of the closed cell, in VASP (28 atoms): 4,556 s on 32 vCPUs (Intel Xeon).", "HSE06 single point of a slab, in VASP, 3 runs (28 to 29 atoms): 6,703 to 12,225 s each on 32 vCPUs (AMD EPYC).", "a search of a guest's sites under the faces on the learned potential PET-MAD (28 atoms): 32 s on 16 vCPUs (AMD EPYC).", "r²SCAN trial of moments, in VASP, 5 runs (29 atoms): 2,284 to 10,314 s each on 16 vCPUs (AMD EPYC, Intel Xeon).", "a search of a guest's sites in the crystal on the learned potential PET-MAD (28 atoms): 69 s on 16 vCPUs (AMD EPYC).", "r²SCAN relaxation of the crystal with its guest, in VASP, 5 runs (29 atoms): 2,636 to 4,292 s each on 16 vCPUs (AMD EPYC).", "r²SCAN relaxation of the crystal with its guest, from a shake, in VASP (29 atoms): 8,526 s on 16 vCPUs (AMD EPYC).", "a single point, in VASP, with no result as it passed its time limit, 2 runs: 36,004 s each on 32 vCPUs (AMD EPYC)."]}